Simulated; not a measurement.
{"formula": "LaNi2GaSi", "space_group": "P4/nmm", "property": "orbital make-up of the electronic states", "method": {"name": "r²SCAN, with Löwdin's projections of the states", "program": "our DFT code", "known_error": "In our tests on 61 crystals, our DFT code and VASP agreed within 0.05 eV on a centre and 1 point on a share nine times in ten, but another choice of orbitals often changes a share by 10 to 60% of itself, and typically moves a centre by 0.1 eV, or by 0.3 for an early metal's d and 0.7 for a metal's p."}, "notes": ["Our DFT code projects the states on free atoms' orbitals, made orthogonal by Löwdin's method, and our own script averages over energy, so counts and shares are approximate.", "A shell's centre is the mean energy of the middle 80% of its filled states, over all its element's atoms, and its marks are the means around their 10% and 90% points. Its count includes its share of the bonds, so a formally empty shell has one too.", "Energies are from the Fermi level, and states are counted down to −12 eV, or −17 for La 5d, Ga 4s, Ga 4p and Si 3p. A shell may have gaps between its marks, so its centre is a mean and needn't be a level. Weight in a distant band can pull a mark far out, and the centre too.", "Densities of states are of both spins, and are converged to about 5%, except beside narrow peaks and in dips. Those at the Fermi level are averaged over about 0.1 eV, so beside a steep edge they take in its tail.", "The rest of the states lies in shells that aren't named, such as most elements' outer s, or in no orbital, as between the atoms. Most metals' empty p shells aren't projected on, so their neighbours' counts and shares take in part of that weight.", "The d shell of La is wide enough to take in part of the neighbours' states, so its weight in the filled states and at the Fermi level can be too high.", "The f shell of La is empty in the free atom, so its count is mixed in from other states, and its weight in the filled states and at the Fermi level depends much on the projection."], "values": {"filled_shells": {"La 5d": {"electrons_per_atom": 2.3, "centre_eV": -2.72, "lower_mark_eV": -7.5, "upper_mark_eV": -0.3}, "La 4f": {"electrons_per_atom": 0.2, "centre_eV": -1.82, "lower_mark_eV": -4.7, "upper_mark_eV": -0.2}, "Ni 3d": {"electrons_per_atom": 8.9, "centre_eV": -1.98, "lower_mark_eV": -3.3, "upper_mark_eV": -0.9}, "Ga 4s": {"electrons_per_atom": 1.2, "centre_eV": -6.38, "lower_mark_eV": -8.8, "upper_mark_eV": -2.3}, "Ga 4p": {"electrons_per_atom": 2.2, "centre_eV": -2.98, "lower_mark_eV": -8.8, "upper_mark_eV": -0.3}, "Si 3p": {"electrons_per_atom": 3.0, "centre_eV": -3.18, "lower_mark_eV": -5.8, "upper_mark_eV": -0.7}}, "states_at_the_fermi_level_per_eV_per_atom": 0.78, "mean_states_per_eV_per_atom_in_ranges_from_the_fermi_level": {"−1.5 to 0 eV": 0.81, "−0.3 to 0 eV": 0.88, "0 to 0.3 eV": 0.67, "0 to 1.5 eV": 0.44}, "shares_at_the_fermi_level_percent": {"Ni 3d": 36, "La 5d": 22, "Ga 4p": 16, "Si 3p": 15, "La 4f": 2, "Ga 4s": 1, "the rest": 9}, "states_at_the_fermi_level_per_eV_per_atom_of_its_element": {"La 5d": 0.86, "La 4f": 0.089, "Ni 3d": 0.7, "Ga 4s": 0.031, "Ga 4p": 0.61, "Si 3p": 0.57}}, "structure": {"origin_choice": 2, "cell": {"a": 4.135, "c": 9.748}, "sites": [["La", "2c", 0.25, 0.25, 0.2452], ["Ni", "2a", 0.75, 0.25, 0], ["Ni", "2c", 0.25, 0.25, 0.6414], ["Ga", "2b", 0.75, 0.25, 0.5], ["Si", "2c", 0.25, 0.25, 0.8828]], "relaxed_in": "r²SCAN", "starting_structure": "a guess, made by putting other elements into a known structure and scaling its cell"}, "ground_state": {"method": "r²SCAN", "program": "our DFT code", "energy_above_hull_meV_per_atom": 13, "magnetic_order": "none"}, "notes_on_the_results": {"notes": ["Within 1.5 eV of the Fermi level the density of states, per eV and atom and averaged over about 0.1 eV, is highest (1.59) at the lower end of that range. Within 1.5 eV of the Fermi level it is lowest (0.28) at +1.45 eV."]}, "run_times": {"this_property": ["Our DFT code, r²SCAN single point with density of states (10 atoms, 324 k-points, 1,792-point k-mesh for the density of states): 19 s on 16 vCPUs (AMD EPYC)."]}}